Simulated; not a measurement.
{"formula": "Li4(OH)3I", "space_group": "P2_1/m", "property": "orbital make-up of the electronic states", "method": {"name": "r²SCAN, with Löwdin's projections of the states", "program": "our DFT code", "known_error": "In our tests on 61 crystals, our DFT code and VASP agreed within 0.05 eV on a centre and 1 point on a share nine times in ten, but another choice of orbitals often changes a share by 10 to 60% of itself, and typically moves a centre by 0.1 eV, or by 0.3 for an early metal's d and 0.7 for a metal's p."}, "notes": ["Our DFT code projects the states on free atoms' orbitals, made orthogonal by Löwdin's method, and our own script averages over energy, so counts and shares are approximate.", "A shell's centre is the mean energy of the middle 80% of its filled states, over all its element's atoms, and its marks are the means around their 10% and 90% points. Its count includes its share of the bonds, so a formally empty shell has one too.", "What a shell has below the lowest energy that is counted, as in the 2s bands of N, O and F, is left out, so its count can be short.", "Energies are from the valence-band top, and states are counted down to −12 eV. A shell may have gaps between its marks, so its centre is a mean and needn't be a level. Weight in a distant band can pull a mark far out, and the centre too.", "The shares of the highest filled and the lowest empty state are means over any states that are degenerate with them. Those within 0.3 eV can differ, since a flatter band nearby can outweigh that state.", "These states are calculated without spin–orbit coupling, which would split I 5p.", "The remaining notes are on the crystal's structure and ground state.", "The gap in r²SCAN is typically 20 to 30% too narrow, by our tests.", "With spin–orbit coupling a gap in r²SCAN is usually too narrow, so it needn't be nearer the real one than the gap without."], "caution": "Some of these results are doubtful; see the notes after them.", "values": {"filled_shells": {"O 2p": {"electrons_per_atom": 5.3, "centre_eV": -2.02, "lower_mark_eV": -4.8, "upper_mark_eV": -0.6}, "H 1s": {"electrons_per_atom": 0.3, "centre_eV": -4.69, "lower_mark_eV": -5.1, "upper_mark_eV": -4.2}, "I 5p": {"electrons_per_atom": 5.6, "centre_eV": -0.43, "lower_mark_eV": -1.3, "upper_mark_eV": -0.1}}, "shares_within_0.3_eV_of_the_valence_band_top_percent": {"I 5p": 79, "O 2p": 19, "the rest": 2}, "shares_within_0.3_eV_of_the_conduction_band_bottom_percent": {"H 1s": 9, "O 2p": 3, "I 5p": 1, "the rest": 87}, "shares_of_the_highest_filled_state_percent": {"I 5p": 78, "O 2p": 20, "the rest": 1}, "shares_of_the_lowest_empty_state_percent": {"H 1s": 8, "O 2p": 1, "the rest": 90}}, "structure": {"cell": {"a": 5.436, "b": 7.798, "c": 6.954, "beta": 92.93}, "sites": [["Li", "2e", 0.0891, 0.25, 0.284], ["Li", "2e", 0.4201, 0.25, 0.0717], ["Li", "4f", 0.1525, 0.5287, 0.8801], ["O", "2e", 0.7402, 0.25, 0.2084], ["O", "4f", 0.2052, 0.0617, 0.1348], ["H", "2e", 0.665, 0.25, 0.3313], ["H", "4f", 0.294, 0.5198, 0.2161], ["I", "2e", 0.3296, 0.25, 0.6508]], "relaxed_in": "r²SCAN", "starting_structure": "a guess, made by putting other elements into another crystal's structure, and relaxing or resizing it with learned potentials"}, "ground_state": {"method": "r²SCAN", "program": "our DFT code", "energy_above_hull_meV_per_atom": 0, "magnetic_order": "none"}, "notes_on_the_results": {"notes": ["The rest of the states lies in shells that aren't named, such as most elements' outer s, or in no orbital, as between the atoms. At the conduction-band bottom it is so large that the named shells are a poor description. Most metals' empty p shells aren't projected on, so their neighbours' counts and shares take in part of that weight."]}, "run_times": {"this_property": ["Our DFT code, r²SCAN single point with density of states (22 atoms, 80 k-points, 560-point k-mesh for the density of states): 20 s on 16 vCPUs (AMD EPYC)."]}}